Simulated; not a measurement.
{"series": "NH₂ replaced by X (2.6 per nm²), on a rearranged form of amorphous Si₃N₄ with NH₂ and NH", "what_changes": "the halogen X", "about": "These values are gathered from the members' own records, and the series may have further members that aren't given here. A pair of members is compared in the methods that have both. The methods disagree on it if two put it in opposite orders, each by more than any stated margin, and it's otherwise too close to tell if one is within that margin. Signs are counted likewise. A percentage is null where the mean size is within the margin. Agreement between methods doesn't show that they're right.", "quantities": [{"quantity": "the mean energy of NH₂(surface) + HX(g) → X(surface) + NH₃(g), in eV", "methods_and_checks": ["r²SCAN+rVV10, on the lowest structures that a search on learned potentials and DFT's relaxations found. A mean or a change counts from the starting surface. RPBE, rev-vdW-DF2 and HSE06 are single points on the r²SCAN+rVV10 structures and lattice, and of those only rev-vdW-DF2 has dispersion. The cell keeps the untreated lattice, so a modified layer can be strained. Energies have no zero-point, thermal or spin–orbit terms, and none is a barrier. These values haven't been checked against measurements. The starting surface is a rearranged form, which a search with nothing added found below the surface as it was first made."], "members": [{"member": "F", "note": "The added atoms lie on the surface, and break none of its back bonds.", "r²SCAN+rVV10": -0.92, "RPBE": -1.0, "rev-vdW-DF2": -0.85, "HSE06": -0.94}, {"member": "Cl", "note": "The added atoms lie on the surface, and break none of its back bonds.", "r²SCAN+rVV10": -0.41, "RPBE": -0.45, "rev-vdW-DF2": -0.39, "HSE06": -0.4}, {"member": "Br", "note": "The added atoms lie on the surface, and break none of its back bonds.", "r²SCAN+rVV10": -0.36, "RPBE": -0.36, "rev-vdW-DF2": -0.34, "HSE06": -0.33}], "agreement": {"margin": 0.03, "all methods": {"on_each_member's_sign": {"agree": 3, "disagree": 0}, "on_each_pair's_order": {"agree": 3, "disagree": 0}}, "RPBE against r²SCAN+rVV10": {"on_each_member's_sign": {"agree": 3, "disagree": 0}, "on_each_pair's_order": {"agree": 3, "disagree": 0}, "mean_difference": -0.04, "mean_absolute_difference_as_percent_of_the_mean_size": 7.1, "mean_absolute_difference_in_changes_between_members_as_percent_of_their_mean_size": 14.3}, "rev-vdW-DF2 against r²SCAN+rVV10": {"on_each_member's_sign": {"agree": 3, "disagree": 0}, "on_each_pair's_order": {"agree": 3, "disagree": 0}, "mean_difference": 0.0367, "mean_absolute_difference_as_percent_of_the_mean_size": 6.5, "mean_absolute_difference_in_changes_between_members_as_percent_of_their_mean_size": 8.9}, "HSE06 against r²SCAN+rVV10": {"on_each_member's_sign": {"agree": 3, "disagree": 0}, "on_each_pair's_order": {"agree": 3, "disagree": 0}, "mean_difference": 0.00667, "mean_absolute_difference_as_percent_of_the_mean_size": 3.6, "mean_absolute_difference_in_changes_between_members_as_percent_of_their_mean_size": 8.9}}}, {"quantity": "the rise of the vacuum level over the slab's inside, in eV", "methods_and_checks": ["r²SCAN+rVV10, on the lowest structures that a search on learned potentials and DFT's relaxations found. A mean or a change counts from the starting surface. RPBE, rev-vdW-DF2 and HSE06 are single points on the r²SCAN+rVV10 structures and lattice, and of those only rev-vdW-DF2 has dispersion. The cell keeps the untreated lattice, so a modified layer can be strained. Energies have no zero-point, thermal or spin–orbit terms, and none is a barrier. These values haven't been checked against measurements. The starting surface is a rearranged form, which a search with nothing added found below the surface as it was first made."], "members": [{"member": "F", "r²SCAN+rVV10": 0.89, "RPBE": 0.87, "rev-vdW-DF2": 0.87, "HSE06": 0.92}, {"member": "Cl", "r²SCAN+rVV10": 0.99, "RPBE": 0.97, "rev-vdW-DF2": 0.96, "HSE06": 1.0}, {"member": "Br", "r²SCAN+rVV10": 1.06, "RPBE": 1.03, "rev-vdW-DF2": 1.01, "HSE06": 1.07}], "agreement": {"margin": 0.03, "all methods": {"on_each_member's_sign": {"agree": 3, "disagree": 0}, "on_each_pair's_order": {"agree": 3, "disagree": 0}}, "RPBE against r²SCAN+rVV10": {"on_each_member's_sign": {"agree": 3, "disagree": 0}, "on_each_pair's_order": {"agree": 3, "disagree": 0}, "mean_difference": -0.0233, "mean_absolute_difference_as_percent_of_the_mean_size": 2.4, "mean_absolute_difference_in_changes_between_members_as_percent_of_their_mean_size": 5.9}, "rev-vdW-DF2 against r²SCAN+rVV10": {"on_each_member's_sign": {"agree": 3, "disagree": 0}, "on_each_pair's_order": {"agree": 3, "disagree": 0}, "mean_difference": -0.0333, "mean_absolute_difference_as_percent_of_the_mean_size": 3.4, "mean_absolute_difference_in_changes_between_members_as_percent_of_their_mean_size": 17.6}, "HSE06 against r²SCAN+rVV10": {"on_each_member's_sign": {"agree": 3, "disagree": 0}, "on_each_pair's_order": {"agree": 3, "disagree": 0}, "mean_difference": 0.0167, "mean_absolute_difference_as_percent_of_the_mean_size": 1.7, "mean_absolute_difference_in_changes_between_members_as_percent_of_their_mean_size": 11.8}}}]}